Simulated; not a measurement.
{"formula": "ZrW2O8", "space_group": "Pmn2_1", "property": "orbital make-up of the electronic states", "method": {"name": "r²SCAN, with Löwdin's projections of the states", "program": "our DFT code", "known_error": "In our tests on 61 crystals, our DFT code and VASP agreed within 0.05 eV on a centre and 1 point on a share nine times in ten, but another choice of orbitals often changes a share by 10 to 60% of itself, and typically moves a centre by 0.1 eV, or by 0.3 for an early metal's d and 0.7 for a metal's p."}, "notes": ["Our DFT code projects the states on free atoms' orbitals, made orthogonal by Löwdin's method, and our own script averages over energy, so counts and shares are approximate.", "A shell's centre is the mean energy of the middle 80% of its filled states, over all its element's atoms, and its marks are the means around their 10% and 90% points. Its count includes its share of the bonds, so a formally empty shell has one too.", "What a shell has below the lowest energy that is counted, as in the 2s bands of N, O and F, is left out, so its count can be short.", "Energies are from the valence-band top, and states are counted down to −12 eV. A shell may have gaps between its marks, so its centre is a mean and needn't be a level. Weight in a distant band can pull a mark far out, and the centre too.", "The shares of the highest filled and the lowest empty state are means over any states that are degenerate with them. Those within 0.3 eV can differ, since a flatter band nearby can outweigh that state.", "The rest of the states lies in shells that aren't named, such as most elements' outer s, or in no orbital, as between the atoms. Most metals' empty p shells aren't projected on, so their neighbours' counts and shares take in part of that weight.", "These states are calculated without spin–orbit coupling, which would split W 5d.", "The remaining notes are on the crystal's structure and ground state.", "In a wide-gap oxide of Ti, V, Nb, Ta, Mo or W, the gap in r²SCAN is typically 0 to 15% below the measured edge of absorption, by our tests."], "structure": {"cell": {"a": 5.931, "b": 7.301, "c": 9.2}, "sites": [["Zr", "2a", 0, 0.2382, 0], ["W", "2a", 0, 0.0837, 0.4043], ["W", "2a", 0, 0.5363, 0.67], ["O", "2a", 0, 0.1288, 0.2139], ["O", "2a", 0, 0.2867, 0.5027], ["O", "2a", 0, 0.3404, 0.7933], ["O", "2a", 0, 0.7151, 0.7906], ["O", "4b", 0.2433, 0.4191, 0.0697], ["O", "4b", 0.2427, 0.9506, 0.4508]], "relaxed_in": "r²SCAN", "starting_structure": "a guess, made by putting other elements into another crystal's structure, and relaxing or resizing it with learned potentials"}, "values": {"filled_shells": {"Zr 4d": {"electrons_per_atom": 1.6, "centre_eV": -3.26, "lower_mark_eV": -4.8, "upper_mark_eV": -1.2}, "W 5d": {"electrons_per_atom": 3.1, "centre_eV": -3.62, "lower_mark_eV": -4.7, "upper_mark_eV": -2.2}, "O 2p": {"electrons_per_atom": 4.8, "centre_eV": -2.06, "lower_mark_eV": -4.3, "upper_mark_eV": -0.4}}, "shares_within_0.3_eV_of_the_valence_band_top_percent": {"O 2p": 97, "W 5d": 1, "Zr 4d": 1, "the rest": 1}, "shares_within_0.3_eV_of_the_conduction_band_bottom_percent": {"W 5d": 42, "Zr 4d": 41, "O 2p": 14, "the rest": 4}, "shares_of_the_highest_filled_state_percent": {"O 2p": 98, "the rest": 1}, "shares_of_the_lowest_empty_state_percent": {"W 5d": 43, "Zr 4d": 42, "O 2p": 11, "the rest": 4}}, "ground_state": {"method": "r²SCAN", "program": "our DFT code", "energy_above_hull_meV_per_atom": 46, "magnetic_order": "none"}, "run_times": {"this_property": ["Our DFT code, r²SCAN single point with density of states (22 atoms, 60 k-points, 480-point k-mesh for the density of states): 72 s on 16 vCPUs (AMD EPYC)."]}}